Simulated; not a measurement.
{"formula": "BaRu2C2", "space_group": "Fddd", "property": "plasma frequency and Fermi velocity", "method": {"name": "r²SCAN", "program": "The DFT code and BoltzTraP2 26.3.1", "known_error": "In our tests on 28 metals, its plasma frequencies missed the measured ones by 13% in the median and were mostly too high, most of all in the magnets Fe and FeSn, at 1.7 and 2.6 times the measured."}, "notes": ["BoltzTraP2 interpolated the bands from 636 irreducible k-points. The sums over the Fermi surface are at 300 K, without spin–orbit coupling. The plasma frequency is Drude's, unscreened. All electrons are taken to have one mean free path λ, which isn't calculated. Correlations that make electrons heavier are left out."], "structure": {"origin_choice": 2, "cell": {"a": 6.244, "b": 9.27, "c": 10.231}, "sites": [["Ba", "8a", 0.125, 0.125, 0.125], ["Ru", "16g", 0.125, 0.125, 0.4922], ["C", "16f", 0.125, 0.4548, 0.125]], "relaxed_in": "r²SCAN", "starting_structure": "a guess, made by putting other elements into a structure that a learned potential had relaxed, and scaling its cell"}, "values": {"plasma_frequency_eV": 2.57, "rms_fermi_velocity_1e5_m_per_s": 4.1, "resistivity_times_mean_free_path_1e-16_ohm_m2": 31.7, "lowest_plasma_frequency_eV": 1.75, "highest_plasma_frequency_eV": 3.2, "resistivity_times_mean_free_path_along_best_axis_1e-16_ohm_m2": 20.1, "resistivity_times_mean_free_path_along_worst_axis_1e-16_ohm_m2": 64.3}, "ground_state": {"method": "r²SCAN", "program": "dft", "energy_above_hull_meV_per_atom": 121, "magnetic_order": "none"}, "notes_on_the_results": {"notes": ["The plasma frequency is 3.20 eV along b, 2.54 along a and 1.75 along c, with a root mean square of 2.57. On their own k-mesh, these sums have 0.22 states per eV and atom at the Fermi level.", "The resistivity times λ is 20.1 × 10⁻¹⁶ Ω m² along b, 34.1 along a and 64.3 along c, with a harmonic mean of 31.7."]}, "run_times": {"this_property": ["r²SCAN single point with band energies, 5 runs (10 atoms, 7×7×7 k-mesh): from 8 s (bands at 99 k-points) to 15 s (bands at 320 k-points) on 16 vCPUs (AMD EPYC), summing to 59 s.", "BoltzTraP2, band interpolation and Boltzmann transport, 3 runs (10 atoms, 3 bands): from 3 s (99 irreducible k-points) to 4 s (636 irreducible k-points) on 4 vCPUs (AMD EPYC), summing to 10 s.", "Together these used 16 vCPU-minutes."]}}